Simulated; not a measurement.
{"material": "I4₁/amd HfSiO₄(100) on P4₂/mnm TiO₂(110)", "family": "junctions of semiconductors and insulators", "design": {"substrate": "TiO2", "film": "HfSiO4", "fit": 1}, "method": "One abrupt interface between two stoichiometric slabs in vacuum, at 0 K, with the film strained to the substrate. Indices are on the axes of each space group's standard setting. Each crystal was relaxed beforehand in r²SCAN+rVV10 in VASP. The learned potential PET-MAD ranked its faces and endings, and with D3 chose the arrangement, and but for magnetic metals and some other magnets set the film's thinning and inner displacements and each slab's far face, which DFT holds as they are. r²SCAN+rVV10 in our DFT code (PAW, 480 eV, dipole correction) relaxed up to 6 Å on each side of the interface, and the same atoms of each slab alone, for up to three pairs of endings. The values are those of the pair with the highest work of separation less the cost of its two cuts, which is the potential's less what the bare slabs gain in DFT. Band edges are those of the unstrained bulk crystals in HSE06, plus any spin–orbit shift from r²SCAN in VASP, lined up by the atoms' potentials in each slab's middle, and followed to the interface along any field there.", "check_against_measurements": {"summary": "The valence offsets were compared with published measurements on 103 pairs, whatever face was measured, and the conduction offsets on 40, many of them derived from measured gaps. They were 0.91 and 0.93 eV off (root mean square). Half of the valence offsets were within 0.38 eV, but 19 missed by over 1 eV, and the worst by 3.9 eV. Sorted afterwards, those with a face that is said to be made neutral by a partly filled plane, or with a warning of a field, did no better than predicting no change, and those with a gap of over 6 eV were about 1.2 eV off. The work and the dipole are unchecked. About a fifth of the library was added after this comparison: most of its magnets, ordered alloys and semimetals, every crystal of over 24 atoms, and those with Pr, Nd or a noble gas.", "properties": {"valence offset": {"bar": "missed, with a mean error in a change of 0.92 eV, against a bar of 0.35 and 1.76 for predicting no change", "least_change_taken_as_resolved": "0.95 eV"}, "conduction offset": {"bar": "missed, with a mean error in a change of 0.70 eV, against a bar of 0.35 and 1.42 for predicting no change", "least_change_taken_as_resolved": "0.95 eV"}}}, "warnings": ["Nothing tests how far the two crystals would react in time, or whether this interface could be grown. Other faces, endings or oxygen contents can give very different values."], "substrate": {"formula": "TiO2", "space_group": "P4_2/mnm", "lattice_lengths_A": [4.587, 4.587, 2.957], "face": "(110)", "cells_in_the_ending": 1, "outer_planes_before_relaxing": "O, Ti₂O₂ at 1.3 Å, O at 2.5 Å", "on_the_relaxed_bare_face": "each element's outermost atom lies at a depth of 0.0 Å for O and 1.1 Å for Ti", "hse06_gap_eV": 3.37, "r2scan_rvv10_gap_without_spin_orbit_coupling_eV": 2.21, "spin_orbit_coupling_included": false, "bare_ionisation_energy_eV": 8.07, "bare_electron_affinity_eV": 4.69}, "film": {"formula": "HfSiO4", "space_group": "I4_1/amd", "lattice_lengths_A": [6.557, 6.557, 5.963], "face": "(100)", "cells_in_the_ending": 1, "outer_planes_before_relaxing": "O₂, Hf₂Si₂O₄ at 1.2 Å, O₂ at 2.4 Å", "on_the_relaxed_bare_face": "each element's outermost atom lies at a depth of 0.0 Å for O, 1.1 Å for Si and 1.2 Å for Hf", "note": "The lattice lengths are the unstrained crystal's, and the bare levels the strained film's.", "hse06_gap_eV": 7.29, "r2scan_rvv10_gap_without_spin_orbit_coupling_eV": 6.06, "spin_orbit_coupling_included": true, "bare_ionisation_energy_eV": 9.2, "bare_electron_affinity_eV": 1.91}, "fit": "1 cell of HfSiO₄(100) on 2 of TiO₂(110), with [001] along [001], in 38.4 Å² and 144 atoms; the film is strained by −0.8% and −1.1% in the plane and +0.7% along its normal", "values": {"valence_offset_eV": -1.63, "conduction_offset_eV": 2.29, "work_of_separation_J_per_m2": 0.75, "shortest_distance_across_A": 2.09, "interface_dipole_eV": -0.49, "alignment": "straddling (type I), with the lower conduction edge in TiO₂ and the higher valence edge in TiO₂"}, "standard_errors": {}, "definitions": {"valence_offset_eV": "The film's valence edge less the substrate's.", "conduction_offset_eV": "The film's conduction edge less the substrate's.", "work_of_separation_J_per_m2": "The energy to part the interface into two relaxed slabs, with the film still strained.", "shortest_distance_across_A": "The shortest distance between an atom of the substrate and one of the film.", "interface_dipole_eV": "How far joining raises the film's levels against the substrate's, from where a common vacuum level puts them."}, "search": ["the learned potential PET-MAD, with D3's dispersion, relaxed 32 placings, and has a work of separation of 0.81 J/m² for this one", "TiO₂ ends, before relaxing and in one cell of its face, in O, Ti₂O₂ at 1.3 Å, O at 2.5 Å", "HfSiO₄ ends, before relaxing and in one cell of its face, in O₂, Hf₂Si₂O₄ at 1.2 Å, O₂ at 2.4 Å"], "other_endings": [], "bonding": "shortest distance across 2.09 Å (Hf–O, the film's atom first); contacts within 1.17 times their covalent radii and 0.7 Å of both atoms' shortest: Hf–O 2.6 per nm² at 2.09 Å, O–Ti 5.2 per nm² at 2.10–2.11 Å", "structure": {"cell_A": [[5.915, 0.0, 0.0], [0.0, 6.488, 0.0], [0.0, 0.0, 51.84]], "symbols": "O Ti Ti O O O O Ti Ti O O O O Ti Ti O O O O Ti Ti O O O O Ti Ti O O O O Ti Ti O O O O Ti Ti O O O O Ti Ti O O O O Ti Ti O O O O Ti Ti O O O O Ti Ti O O O O Ti Ti O O O O O Hf Hf Si Si O O O O O O O O Hf Hf Si Si O O O O O O O O Hf Hf Si Si O O O O O O O O Hf Hf Si Si O O O O O O O O Hf Hf Si Si O O O O O O O O Hf Hf Si Si O O O O O O", "substrate_atoms": 72, "positions_from_the_learned_potential_A": [[0.01, 6.48, 6.59], [0.0, 3.24, 8.04], [1.5, 0.0, 7.65], [1.48, 2.03, 7.72], [1.48, 4.46, 7.72], [0.0, 0.0, 9.13], [0.0, 3.24, 9.84], [0.01, 6.49, 10.98], [1.48, 3.24, 11.2], [1.48, 5.19, 11.09], [1.48, 1.3, 11.09], [0.0, 3.24, 12.37], [0.0, 0.0, 13.08], [0.0, 3.24, 14.35], [1.48, 0.0, 14.35], [1.48, 1.97, 14.35], [1.48, 4.51, 14.35], [0.0, 0.0, 15.62], [0.0, 3.24, 16.32], [0.0, 0.0, 17.59], [1.48, 3.24, 17.59], [1.48, 5.22, 17.59], [1.48, 1.27, 17.59], [0.0, 3.24, 18.86], [0.0, 0.0, 19.57], [0.05, 3.27, 20.86], [1.6, 0.04, 20.91], [1.45, 1.96, 20.87], [1.48, 4.51, 20.79], [0.01, 6.31, 22.02], [0.04, 3.33, 22.87], [5.9, 6.21, 23.81], [1.48, 3.25, 24.42], [1.51, 5.19, 24.3], [1.24, 1.17, 24.14], [5.69, 3.23, 25.44], [2.97, 6.48, 6.59], [2.96, 3.24, 8.04], [4.45, 0.0, 7.65], [4.44, 2.03, 7.72], [4.44, 4.46, 7.72], [2.96, 0.0, 9.13], [2.96, 3.24, 9.84], [2.97, 6.49, 10.98], [4.44, 3.24, 11.2], [4.44, 5.19, 11.09], [4.44, 1.3, 11.09], [2.96, 3.24, 12.37], [2.96, 0.0, 13.08], [2.96, 3.24, 14.35], [4.44, 0.0, 14.35], [4.44, 1.97, 14.35], [4.44, 4.51, 14.35], [2.96, 0.0, 15.62], [2.96, 3.24, 16.32], [2.96, 0.0, 17.59], [4.44, 3.24, 17.59], [4.44, 5.22, 17.59], [4.44, 1.27, 17.59], [2.96, 3.24, 18.86], [2.96, 0.0, 19.57], [2.98, 3.3, 20.92], [4.49, 0.05, 20.7], [4.45, 1.96, 20.9], [4.43, 4.51, 20.82], [2.91, 0.04, 22.19], [2.9, 3.38, 22.79], [2.95, 0.37, 24.25], [4.44, 3.26, 23.98], [4.34, 5.22, 24.35], [4.64, 1.14, 23.96], [3.06, 2.39, 24.96], [4.7, 0.21, 45.25], [5.7, 3.46, 45.25], [1.45, 3.46, 44.0], [3.04, 0.21, 44.0], [5.9, 0.21, 44.19], [4.51, 3.46, 44.19], [1.13, 1.39, 44.19], [3.37, 2.28, 44.19], [1.13, 5.53, 44.19], [3.37, 4.63, 44.19], [5.47, 3.46, 42.83], [4.94, 0.22, 42.83], [1.9, 3.46, 41.98], [2.6, 0.22, 41.98], [4.49, 0.22, 40.77], [0.0, 3.46, 40.77], [2.97, 3.46, 40.76], [1.53, 0.21, 40.76], [4.04, 4.66, 40.76], [0.45, 5.5, 40.76], [4.04, 2.25, 40.76], [0.46, 1.42, 40.76], [2.58, 0.21, 39.54], [1.92, 3.46, 39.54], [4.87, 0.22, 38.68], [5.54, 3.46, 38.68], [1.51, 3.46, 37.46], [2.98, 0.21, 37.46], [0.02, 0.21, 37.46], [4.48, 3.46, 37.46], [1.1, 1.41, 37.46], [3.39, 2.26, 37.46], [1.1, 5.51, 37.46], [3.4, 4.65, 37.46], [5.54, 3.46, 36.24], [4.87, 0.22, 36.24], [1.92, 3.46, 35.38], [2.58, 0.21, 35.38], [4.47, 0.21, 34.16], [0.02, 3.46, 34.16], [2.97, 3.46, 34.16], [1.52, 0.21, 34.16], [4.06, 4.65, 34.16], [0.44, 5.51, 34.16], [4.06, 2.26, 34.16], [0.44, 1.41, 34.16], [2.58, 0.21, 32.94], [1.92, 3.46, 32.94], [4.87, 0.22, 32.08], [5.54, 3.46, 32.08], [1.52, 3.46, 30.86], [2.97, 0.21, 30.87], [0.03, 0.22, 30.89], [4.5, 3.46, 30.85], [1.1, 1.42, 30.87], [3.42, 2.25, 30.86], [1.1, 5.5, 30.87], [3.42, 4.67, 30.86], [5.56, 3.46, 29.64], [4.89, 0.22, 29.66], [1.96, 3.48, 28.81], [2.57, 0.19, 28.75], [4.51, 0.24, 27.67], [0.07, 3.48, 27.5], [3.01, 3.5, 27.57], [1.6, 0.22, 27.44], [4.13, 4.67, 27.58], [0.43, 5.58, 27.4], [4.07, 2.26, 27.59], [0.5, 1.42, 27.46], [2.79, 0.17, 26.32], [1.88, 3.68, 26.45]], "relaxed_positions_A": [[0.01, 6.48, 6.59], [0.0, 3.24, 8.04], [1.5, 0.0, 7.65], [1.48, 2.03, 7.72], [1.48, 4.46, 7.72], [0.0, 0.0, 9.13], [0.0, 3.24, 9.84], [0.01, 6.49, 10.98], [1.48, 3.24, 11.2], [1.48, 5.19, 11.09], [1.48, 1.3, 11.09], [0.0, 3.24, 12.37], [0.0, 0.0, 13.08], [0.0, 3.24, 14.35], [1.48, 0.0, 14.35], [1.48, 1.97, 14.35], [1.48, 4.51, 14.35], [0.0, 0.0, 15.62], [0.0, 3.24, 16.32], [0.0, 0.0, 17.59], [1.48, 3.24, 17.59], [1.48, 5.22, 17.59], [1.48, 1.27, 17.59], [0.0, 3.24, 18.86], [0.0, 0.0, 19.57], [0.01, 3.28, 20.85], [1.58, 0.05, 20.88], [1.46, 1.97, 20.85], [1.48, 4.52, 20.79], [0.01, 6.33, 22.03], [0.05, 3.31, 22.86], [5.9, 6.2, 23.82], [1.49, 3.24, 24.41], [1.53, 5.19, 24.28], [1.23, 1.16, 24.16], [5.69, 3.23, 25.42], [2.97, 6.48, 6.59], [2.96, 3.24, 8.04], [4.45, 0.0, 7.65], [4.44, 2.03, 7.72], [4.44, 4.46, 7.72], [2.96, 0.0, 9.13], [2.96, 3.24, 9.84], [2.97, 6.49, 10.98], [4.44, 3.24, 11.2], [4.44, 5.19, 11.09], [4.44, 1.3, 11.09], [2.96, 3.24, 12.37], [2.96, 0.0, 13.08], [2.96, 3.24, 14.35], [4.44, 0.0, 14.35], [4.44, 1.97, 14.35], [4.44, 4.51, 14.35], [2.96, 0.0, 15.62], [2.96, 3.24, 16.32], [2.96, 0.0, 17.59], [4.44, 3.24, 17.59], [4.44, 5.22, 17.59], [4.44, 1.27, 17.59], [2.96, 3.24, 18.86], [2.96, 0.0, 19.57], [2.95, 3.29, 20.91], [4.48, 0.05, 20.73], [4.46, 1.96, 20.88], [4.43, 4.52, 20.82], [2.92, 0.05, 22.18], [2.9, 3.37, 22.78], [2.94, 0.35, 24.22], [4.45, 3.23, 23.97], [4.35, 5.21, 24.33], [4.65, 1.13, 23.97], [3.07, 2.39, 24.95], [4.7, 0.2, 45.23], [5.71, 3.45, 45.23], [1.45, 3.45, 43.99], [3.04, 0.2, 43.99], [5.9, 0.2, 44.17], [4.51, 3.45, 44.17], [1.13, 1.38, 44.18], [3.37, 2.27, 44.18], [1.13, 5.52, 44.17], [3.37, 4.62, 44.17], [5.47, 3.45, 42.82], [4.94, 0.21, 42.82], [1.9, 3.45, 41.96], [2.6, 0.21, 41.96], [4.49, 0.21, 40.75], [0.0, 3.45, 40.75], [2.97, 3.45, 40.74], [1.53, 0.2, 40.74], [4.04, 4.65, 40.74], [0.46, 5.49, 40.74], [4.04, 2.24, 40.74], [0.46, 1.41, 40.74], [2.58, 0.2, 39.52], [1.92, 3.45, 39.53], [4.87, 0.21, 38.67], [5.54, 3.45, 38.67], [1.52, 3.45, 37.45], [2.98, 0.21, 37.45], [0.02, 0.21, 37.45], [4.48, 3.45, 37.45], [1.1, 1.4, 37.45], [3.39, 2.25, 37.45], [1.1, 5.5, 37.45], [3.4, 4.64, 37.45], [5.54, 3.45, 36.22], [4.87, 0.21, 36.22], [1.92, 3.45, 35.37], [2.58, 0.2, 35.37], [4.47, 0.21, 34.15], [0.02, 3.45, 34.15], [2.97, 3.45, 34.15], [1.52, 0.2, 34.15], [4.06, 4.65, 34.15], [0.44, 5.5, 34.15], [4.06, 2.25, 34.15], [0.44, 1.4, 34.15], [2.58, 0.2, 32.92], [1.92, 3.45, 32.92], [4.87, 0.21, 32.07], [5.54, 3.45, 32.07], [1.52, 3.45, 30.84], [2.97, 0.2, 30.85], [0.03, 0.21, 30.87], [4.49, 3.45, 30.83], [1.1, 1.41, 30.85], [3.42, 2.24, 30.84], [1.1, 5.49, 30.85], [3.42, 4.66, 30.84], [5.56, 3.45, 29.62], [4.89, 0.21, 29.64], [1.96, 3.46, 28.8], [2.57, 0.18, 28.74], [4.52, 0.23, 27.64], [0.07, 3.47, 27.48], [3.01, 3.48, 27.56], [1.6, 0.21, 27.42], [4.13, 4.66, 27.56], [0.43, 5.56, 27.38], [4.07, 2.25, 27.57], [0.5, 1.41, 27.43], [2.8, 0.16, 26.31], [1.88, 3.67, 26.43]], "largest_force_eV_per_A": 0.018}, "run_times": ["structure search with the learned potential PET-MAD and D3 (144 atoms): 346 s on 16 vCPUs (AMD EPYC).", "r²SCAN+rVV10 potentials and edges of a bulk crystal in our DFT code, 2 runs (6 to 12 atoms): 4 to 7 s each on 16 vCPUs (AMD EPYC).", "HSE06 band edges of a bulk crystal in our DFT code, 2 runs (6 to 12 atoms): 6 to 29 s each on 16 vCPUs (AMD EPYC, Intel Xeon).", "r²SCAN+rVV10 relaxation of a slab in our DFT code, 3 runs (72 to 144 atoms): 101 to 782 s each on 16 vCPUs (AMD EPYC, Intel Xeon).", "r²SCAN+rVV10 single point of a slab in our DFT code, 3 runs (72 to 144 atoms): 32 to 219 s each on 16 vCPUs (AMD EPYC)."]}